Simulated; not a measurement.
{"material": "Pm-3m SrZrO₃(110) on Cc Cu₂SiS₃(010)", "family": "junctions of semiconductors and insulators", "design": {"substrate": "Cu2SiS3", "film": "SrZrO3 Pm-3m", "fit": 1}, "method": "One abrupt interface between two stoichiometric slabs in vacuum, at 0 K, with the film strained to the substrate. Indices are on the axes of each space group's standard setting. Each crystal was relaxed beforehand in r²SCAN+rVV10 in VASP. The learned potential PET-MAD ranked its faces and endings, and with D3 chose the arrangement, and but for magnetic metals and some other magnets set the film's thinning and inner displacements and each slab's far face, which DFT holds as they are. r²SCAN+rVV10 in our DFT code (PAW, 480 eV, dipole correction) relaxed up to 6 Å on each side of the interface, and the same atoms of each slab alone, for up to three pairs of endings. The values are those of the pair with the highest work of separation less the cost of its two cuts, which is the potential's less what the bare slabs gain in DFT. Band edges are those of the unstrained bulk crystals in HSE06, plus any spin–orbit shift from r²SCAN in VASP, lined up by the atoms' potentials in each slab's middle, and followed to the interface along any field there.", "check_against_measurements": {"summary": "The valence offsets were compared with published measurements on 103 pairs, whatever face was measured, and the conduction offsets on 40, many of them derived from measured gaps. They were 0.91 and 0.93 eV off (root mean square). Half of the valence offsets were within 0.38 eV, but 19 missed by over 1 eV, and the worst by 3.9 eV. Sorted afterwards, those with a face that is said to be made neutral by a partly filled plane, or with a warning of a field, did no better than predicting no change, and those with a gap of over 6 eV were about 1.2 eV off. The work and the dipole are unchecked. About a fifth of the library was added after this comparison: most of its magnets, ordered alloys and semimetals, every crystal of over 24 atoms, and those with Pr, Nd or a noble gas.", "properties": {"valence offset": {"bar": "missed, with a mean error in a change of 0.92 eV, against a bar of 0.35 and 1.76 for predicting no change", "least_change_taken_as_resolved": "0.95 eV"}, "conduction offset": {"bar": "missed, with a mean error in a change of 0.70 eV, against a bar of 0.35 and 1.42 for predicting no change", "least_change_taken_as_resolved": "0.95 eV"}}}, "known_limit": "Our DFT code often warns that a k-mesh, which is shifted off Γ, lacks the crystal's symmetry. For 107 bulk crystals with that warning, the HSE06 gaps were within 0.1 eV of VASP's. Its effect on the slabs is untested.", "warnings": ["Nothing tests how far the two crystals would react in time, or whether this interface could be grown. Other faces, endings or oxygen contents can give very different values."], "caution": "Some of these results are doubtful; see the notes after them.", "substrate": {"formula": "Cu2SiS3", "space_group": "Cc", "lattice_lengths_A": [6.284, 11.067, 6.266], "face": "(010)", "cells_in_the_ending": 1, "outer_planes_before_relaxing": "CuSiS₂, Cu₂S₂ at 1.9 Å", "on_the_relaxed_bare_face": "each element's outermost atom lies at a depth of 0.0 Å for S, 0.8 Å for Cu and 0.9 Å for Si", "hse06_gap_eV": 2.51, "r2scan_rvv10_gap_without_spin_orbit_coupling_eV": 1.66, "spin_orbit_coupling_included": true, "bare_ionisation_energy_eV": 6.07, "bare_electron_affinity_eV": 3.56}, "film": {"formula": "SrZrO3", "space_group": "Pm-3m", "lattice_lengths_A": [4.14, 4.14, 4.14], "face": "(110)", "cells_in_the_ending": 1, "outer_planes_before_relaxing": "O, SrZrO at 1.5 Å, O₂ at 2.9 Å (the cut goes through a plane of O₂, and leaves it partly filled, with O)", "on_the_relaxed_bare_face": "each element's outermost atom lies at a depth of 0.0 Å for O, 0.9 Å for Sr and 0.9 Å for Zr", "note": "The lattice lengths are the unstrained crystal's, and the bare levels the strained film's.", "hse06_gap_eV": 4.85, "r2scan_rvv10_gap_without_spin_orbit_coupling_eV": 3.9, "spin_orbit_coupling_included": true, "bare_ionisation_energy_eV": 6.99, "bare_electron_affinity_eV": 2.14}, "fit": "3 cells of SrZrO₃(110) on 2 of Cu₂SiS₃(010), with [1-11] along [101], in 74.8 Å² and 201 atoms; the film is strained by +2.5% and +0.3% in the plane and −0.9% along its normal", "values": {"valence_offset_eV": -2.51, "conduction_offset_eV": -0.17, "work_of_separation_J_per_m2": 1.56, "shortest_distance_across_A": 1.63, "interface_dipole_eV": -1.59, "alignment": "staggered (type II), with the lower conduction edge in SrZrO₃ and the higher valence edge in Cu₂SiS₃"}, "standard_errors": {}, "definitions": {"valence_offset_eV": "The film's valence edge less the substrate's.", "conduction_offset_eV": "The film's conduction edge less the substrate's.", "work_of_separation_J_per_m2": "The energy to part the interface into two relaxed slabs, with the film still strained.", "shortest_distance_across_A": "The shortest distance between an atom of the substrate and one of the film.", "interface_dipole_eV": "How far joining raises the film's levels against the substrate's, from where a common vacuum level puts them."}, "search": ["the learned potential PET-MAD, with D3's dispersion, relaxed 32 placings, and has a work of separation of 1.59 J/m² for this one", "Cu₂SiS₃ ends, before relaxing and in one cell of its face, in CuSiS₂, Cu₂S₂ at 1.9 Å", "SrZrO₃ ends, before relaxing and in one cell of its face, in O, SrZrO at 1.5 Å, O₂ at 2.9 Å (the cut goes through a plane of O₂, and leaves it partly filled, with O)"], "other_endings": [], "bonding": "shortest distance across 1.63 Å (O–Si, the film's atom first); contacts within 1.17 times their covalent radii and 0.7 Å of both atoms' shortest: O–Si 2.7 per nm² at 1.63 Å, Zr–S 4.0 per nm² at 2.77–3.12 Å, Sr–S 4.0 per nm² at 2.96–3.20 Å, Sr–Cu 2.7 per nm² at 3.41–3.63 Å", "structure": {"cell_A": [[4.291, 5.966, 0.0], [-8.242, 5.966, 0.0], [0.0, 0.0, 56.0]], "symbols": "S S Si Cu S Cu Cu S Cu Si S S S S Si Cu S Cu Cu S Cu Si S S S S Si Cu S Cu Cu S Cu Si S S S S Si Cu S Cu Cu S Cu Si S S S S Si Cu S Cu Cu S Cu Si S S S S Si Cu S Cu Cu S Cu Si S S S S Si Cu S Cu Cu S Cu Si S S S S Si Cu S Cu Cu S Cu Si S S O Sr Zr O O O Sr Zr O O O Sr Zr O O O Sr Zr O O O Sr Zr O O O Sr Zr O O O Sr Zr O O O Sr Zr O O O Sr Zr O O O Sr Zr O O O Sr Zr O O O Sr Zr O O O Sr Zr O O O Sr Zr O O O Sr Zr O O O Sr Zr O O O Sr Zr O O O Sr Zr O O O Sr Zr O O O Sr Zr O O O Sr Zr O O", "substrate_atoms": 96, "positions_from_the_learned_potential_A": [[0.13, 2.33, 7.27], [2.09, 5.19, 7.4], [1.75, 3.28, 8.12], [-0.4, 0.33, 8.15], [-5.05, 8.29, 9.29], [-2.76, 8.93, 9.25], [-5.05, 5.96, 9.38], [-0.97, 5.27, 9.55], [-6.08, 8.96, 11.19], [-8.15, 6.1, 11.24], [0.01, 2.23, 11.28], [2.29, 5.31, 11.35], [-0.84, 5.3, 13.04], [-5.11, 8.2, 13.13], [-5.02, 6.11, 13.14], [-0.99, 2.99, 13.17], [2.13, 5.27, 14.84], [-1.99, 5.98, 14.91], [2.13, 3.0, 15.02], [-0.01, 2.29, 15.09], [-5.11, 5.97, 16.76], [-0.9, 3.12, 16.8], [-0.99, 5.22, 16.8], [-4.96, 8.28, 16.89], [0.14, 2.32, 18.57], [2.14, 5.22, 18.66], [2.23, 3.12, 18.67], [0.0, 0.01, 18.7], [-5.12, 8.26, 20.38], [-2.98, 8.96, 20.44], [-5.12, 5.98, 20.56], [-1.0, 5.27, 20.62], [2.15, 2.99, 22.3], [0.09, 0.14, 22.33], [-0.0, 2.23, 22.33], [2.29, 5.3, 22.43], [-0.84, 5.28, 24.1], [-5.14, 8.19, 24.21], [-5.05, 6.1, 24.2], [-0.94, 2.97, 24.28], [2.2, 5.23, 25.92], [-2.07, 6.1, 25.85], [-6.05, 8.84, 26.2], [0.0, 2.34, 26.25], [-5.67, 6.01, 27.33], [-0.94, 3.38, 27.82], [-1.0, 5.49, 27.75], [-4.96, 8.0, 28.1], [-1.85, 8.29, 7.27], [-4.17, 5.19, 7.4], [-4.51, 3.28, 8.12], [-2.37, 6.3, 8.15], [-3.07, 2.32, 9.29], [-0.79, 2.97, 9.25], [1.22, 5.96, 9.38], [-7.24, 5.27, 9.55], [-4.1, 2.99, 11.19], [-1.88, 6.1, 11.24], [-1.97, 8.19, 11.28], [-3.97, 5.31, 11.35], [-7.11, 5.3, 13.04], [1.16, 8.2, 13.13], [1.24, 6.11, 13.14], [-2.96, 8.96, 13.17], [-4.14, 5.27, 14.84], [-0.01, 0.01, 14.91], [-4.13, 3.0, 15.02], [-1.99, 8.26, 15.09], [1.16, 5.97, 16.76], [-2.88, 9.09, 16.8], [-2.97, 11.18, 16.8], [-2.99, 2.32, 16.89], [-1.83, 8.28, 18.57], [-4.12, 5.22, 18.66], [-4.04, 3.12, 18.67], [-1.97, 5.97, 18.7], [-3.15, 2.29, 20.38], [-1.0, 3.0, 20.44], [1.14, 5.98, 20.56], [-7.27, 5.27, 20.62], [-4.12, 2.99, 22.3], [-1.89, 6.11, 22.33], [-1.98, 8.2, 22.33], [-3.98, 5.3, 22.43], [-7.14, 5.34, 24.14], [1.19, 8.18, 24.19], [1.26, 6.08, 24.23], [-3.04, 9.02, 24.15], [-4.16, 5.23, 25.87], [-8.17, 6.0, 26.15], [0.17, 8.89, 26.09], [-2.03, 8.35, 26.04], [0.93, 6.52, 27.23], [-2.96, 8.77, 27.86], [-3.19, 10.92, 28.1], [-2.99, 2.6, 28.07], [-0.31, 3.8, 48.73], [0.16, 6.21, 47.87], [-1.91, 3.27, 47.81], [2.62, 7.08, 47.95], [0.47, 8.53, 46.69], [-1.08, 3.56, 46.06], [-1.28, 1.29, 44.82], [-0.59, 8.17, 45.0], [-0.06, 6.13, 44.96], [-0.7, 3.68, 43.51], [-3.51, 2.69, 43.51], [0.04, 6.17, 42.06], [-2.11, 3.19, 42.06], [-1.45, 1.2, 42.06], [-3.51, 2.69, 40.61], [-0.7, 3.68, 40.61], [-1.45, 1.2, 39.16], [-0.62, 8.16, 39.16], [0.04, 6.17, 39.16], [-0.7, 3.68, 37.71], [-3.51, 2.69, 37.71], [0.04, 6.17, 36.26], [-2.11, 3.19, 36.26], [-1.45, 1.2, 36.26], [-3.51, 2.69, 34.81], [-0.7, 3.68, 34.81], [-1.5, 1.28, 33.56], [-0.62, 8.14, 33.37], [0.26, 6.25, 33.43], [-1.05, 3.9, 32.11], [0.54, 8.58, 31.65], [0.16, 6.23, 30.59], [-2.08, 3.17, 30.62], [2.7, 7.09, 30.83], [-0.35, 3.17, 29.32], [-1.63, 7.78, 48.73], [-5.45, 4.22, 47.87], [-3.22, 7.24, 47.81], [-2.99, 5.1, 47.95], [-5.14, 6.54, 46.69], [-2.39, 7.54, 46.06], [-2.6, 5.26, 44.82], [-6.2, 6.18, 45.0], [-5.67, 4.14, 44.96], [-2.02, 7.66, 43.51], [-4.83, 6.67, 43.51], [-5.57, 4.18, 42.06], [-3.42, 7.16, 42.06], [-2.76, 5.17, 42.06], [-4.83, 6.67, 40.61], [-2.02, 7.66, 40.61], [-2.76, 5.17, 39.16], [-6.23, 6.17, 39.16], [-5.57, 4.18, 39.16], [-2.02, 7.66, 37.71], [-4.83, 6.67, 37.71], [-5.57, 4.18, 36.26], [-3.42, 7.16, 36.26], [-2.76, 5.17, 36.26], [-4.83, 6.67, 34.81], [-2.02, 7.66, 34.81], [-2.95, 5.27, 33.45], [-6.47, 6.07, 33.15], [-5.62, 4.14, 33.2], [-1.88, 7.28, 31.89], [-4.65, 6.72, 32.06], [-5.41, 4.14, 30.43], [-3.35, 7.15, 30.6], [-3.04, 5.09, 30.38], [-2.12, 8.18, 29.13], [-7.24, 5.79, 48.73], [1.48, 2.23, 47.87], [3.7, 5.26, 47.81], [-4.31, 9.07, 47.95], [1.79, 4.55, 46.69], [-3.71, 11.52, 46.06], [-3.92, 9.24, 44.82], [0.73, 4.19, 45.0], [1.26, 2.16, 44.96], [-7.63, 5.67, 43.51], [2.1, 4.68, 43.51], [1.36, 2.19, 42.06], [3.5, 5.17, 42.06], [-4.08, 9.15, 42.06], [2.1, 4.68, 40.61], [-7.63, 5.67, 40.61], [-4.08, 9.15, 39.16], [0.7, 4.18, 39.16], [1.36, 2.19, 39.16], [-7.63, 5.67, 37.71], [2.1, 4.68, 37.71], [1.36, 2.19, 36.26], [3.5, 5.17, 36.26], [-4.08, 9.15, 36.26], [2.1, 4.68, 34.81], [-7.63, 5.67, 34.81], [-4.23, 8.94, 33.51], [0.69, 4.22, 33.34], [1.27, 2.17, 33.22], [-4.24, 11.3, 32.72], [1.68, 4.54, 31.49], [1.59, 2.32, 30.52], [3.69, 5.22, 30.85], [-4.1, 9.15, 30.9], [-6.91, 5.95, 31.01]], "relaxed_positions_A": [[0.13, 2.33, 7.27], [2.09, 5.19, 7.4], [1.75, 3.28, 8.12], [-0.4, 0.33, 8.15], [-5.05, 8.29, 9.29], [-2.76, 8.93, 9.25], [-5.05, 5.96, 9.38], [-0.97, 5.27, 9.55], [-6.08, 8.96, 11.19], [-8.15, 6.1, 11.24], [0.01, 2.23, 11.28], [2.29, 5.31, 11.35], [-0.84, 5.3, 13.04], [-5.11, 8.2, 13.13], [-5.02, 6.11, 13.14], [-0.99, 2.99, 13.17], [2.13, 5.27, 14.84], [-1.99, 5.98, 14.91], [2.13, 3.0, 15.02], [-0.01, 2.29, 15.09], [-5.11, 5.97, 16.76], [-0.9, 3.12, 16.8], [-0.99, 5.22, 16.8], [-4.96, 8.28, 16.89], [0.14, 2.32, 18.57], [2.14, 5.22, 18.66], [2.23, 3.12, 18.67], [0.0, 0.01, 18.7], [-5.12, 8.26, 20.38], [-2.98, 8.96, 20.44], [-5.12, 5.98, 20.56], [-1.0, 5.27, 20.62], [2.15, 2.99, 22.3], [0.09, 0.14, 22.33], [-0.0, 2.23, 22.33], [2.29, 5.3, 22.43], [-0.84, 5.28, 24.1], [-5.14, 8.2, 24.21], [-5.04, 6.1, 24.19], [-0.96, 2.98, 24.27], [2.18, 5.24, 25.93], [-2.05, 6.08, 25.88], [-6.07, 8.88, 26.18], [-0.01, 2.33, 26.24], [-5.68, 6.02, 27.33], [-0.95, 3.34, 27.83], [-1.03, 5.45, 27.79], [-4.97, 8.01, 28.09], [-1.85, 8.29, 7.27], [-4.17, 5.19, 7.4], [-4.51, 3.28, 8.12], [-2.37, 6.3, 8.15], [-3.07, 2.32, 9.29], [-0.79, 2.97, 9.25], [1.22, 5.96, 9.38], [-7.24, 5.27, 9.55], [-4.1, 2.99, 11.19], [-1.88, 6.1, 11.24], [-1.97, 8.19, 11.28], [-3.97, 5.31, 11.35], [-7.11, 5.3, 13.04], [1.16, 8.2, 13.13], [1.24, 6.11, 13.14], [-2.96, 8.96, 13.17], [-4.14, 5.27, 14.84], [-0.01, 0.01, 14.91], [-4.13, 3.0, 15.02], [-1.99, 8.26, 15.09], [1.16, 5.97, 16.76], [-2.88, 9.09, 16.8], [-2.97, 11.18, 16.8], [-2.99, 2.32, 16.89], [-1.83, 8.28, 18.57], [-4.12, 5.22, 18.66], [-4.04, 3.12, 18.67], [-1.97, 5.97, 18.7], [-3.15, 2.29, 20.38], [-1.0, 3.0, 20.44], [1.14, 5.98, 20.56], [-7.27, 5.27, 20.62], [-4.12, 2.99, 22.3], [-1.89, 6.11, 22.33], [-1.98, 8.2, 22.33], [-3.98, 5.3, 22.43], [-7.14, 5.33, 24.14], [1.18, 8.18, 24.21], [1.26, 6.08, 24.22], [-3.04, 9.02, 24.16], [-4.16, 5.22, 25.88], [-8.18, 5.99, 26.15], [0.17, 8.89, 26.12], [-2.02, 8.34, 26.05], [0.89, 6.5, 27.27], [-2.96, 8.77, 27.86], [-3.19, 10.93, 28.11], [-3.01, 2.58, 28.1], [-0.31, 3.82, 48.74], [0.16, 6.23, 47.88], [-1.9, 3.29, 47.82], [2.62, 7.1, 47.96], [0.47, 8.55, 46.7], [-1.07, 3.58, 46.07], [-1.28, 1.31, 44.83], [-0.59, 8.19, 45.01], [-0.06, 6.15, 44.97], [-0.7, 3.7, 43.51], [-3.51, 2.71, 43.51], [0.04, 6.19, 42.06], [-2.1, 3.21, 42.06], [-1.44, 1.22, 42.06], [-3.51, 2.71, 40.61], [-0.7, 3.7, 40.61], [-1.44, 1.22, 39.16], [-0.62, 8.18, 39.16], [0.04, 6.19, 39.16], [-0.7, 3.7, 37.71], [-3.51, 2.71, 37.71], [0.04, 6.19, 36.26], [-2.1, 3.21, 36.26], [-1.44, 1.22, 36.26], [-3.51, 2.71, 34.82], [-0.7, 3.7, 34.82], [-1.5, 1.27, 33.56], [-0.62, 8.16, 33.37], [0.27, 6.27, 33.45], [-1.05, 3.94, 32.12], [0.54, 8.6, 31.66], [0.18, 6.26, 30.6], [-2.07, 3.19, 30.63], [2.7, 7.11, 30.88], [-0.34, 3.11, 29.33], [-1.63, 7.8, 48.74], [-5.44, 4.24, 47.88], [-3.22, 7.26, 47.82], [-2.99, 5.12, 47.96], [-5.13, 6.56, 46.7], [-2.39, 7.56, 46.07], [-2.6, 5.28, 44.83], [-6.19, 6.2, 45.01], [-5.67, 4.16, 44.97], [-2.02, 7.68, 43.51], [-4.82, 6.69, 43.51], [-5.57, 4.2, 42.06], [-3.42, 7.18, 42.06], [-2.76, 5.2, 42.06], [-4.82, 6.69, 40.61], [-2.02, 7.68, 40.61], [-2.76, 5.2, 39.16], [-6.22, 6.19, 39.16], [-5.57, 4.2, 39.16], [-2.02, 7.68, 37.71], [-4.82, 6.69, 37.71], [-5.57, 4.2, 36.26], [-3.42, 7.18, 36.26], [-2.76, 5.2, 36.26], [-4.82, 6.69, 34.82], [-2.02, 7.68, 34.82], [-2.95, 5.29, 33.43], [-6.46, 6.09, 33.16], [-5.6, 4.17, 33.23], [-1.88, 7.3, 31.9], [-4.66, 6.76, 32.07], [-5.41, 4.15, 30.42], [-3.34, 7.16, 30.61], [-3.07, 5.1, 30.43], [-2.12, 8.19, 29.14], [-7.23, 5.81, 48.74], [1.48, 2.25, 47.88], [3.7, 5.28, 47.82], [-4.3, 9.09, 47.96], [1.79, 4.58, 46.7], [-3.71, 11.54, 46.07], [-3.91, 9.26, 44.83], [0.73, 4.21, 45.01], [1.26, 2.18, 44.97], [-7.63, 5.69, 43.51], [2.1, 4.7, 43.51], [1.36, 2.21, 42.06], [3.5, 5.2, 42.06], [-4.08, 9.17, 42.06], [2.1, 4.7, 40.61], [-7.63, 5.69, 40.61], [-4.08, 9.17, 39.16], [0.7, 4.2, 39.16], [1.36, 2.21, 39.16], [-7.63, 5.69, 37.71], [2.1, 4.7, 37.71], [1.36, 2.21, 36.26], [3.5, 5.2, 36.26], [-4.08, 9.17, 36.26], [2.1, 4.7, 34.82], [-7.63, 5.69, 34.82], [-4.24, 8.96, 33.51], [0.69, 4.23, 33.34], [1.28, 2.2, 33.24], [-4.21, 11.31, 32.73], [1.69, 4.56, 31.51], [1.61, 2.34, 30.53], [3.7, 5.24, 30.85], [-4.09, 9.17, 30.91], [-6.9, 5.96, 31.02]], "largest_force_eV_per_A": 0.036}, "notes_on_the_results": {"warnings": ["SrZrO₃'s bare levels, and so the dipole, are those of its partly filled plane, and may be far from a real surface's. So may the line-up, where the crystals hardly bond.", "The joined cell has rearranged, moving an atom of O in SrZrO₃ by 2.1 Å, and another search could end elsewhere."]}, "run_times": ["structure search with the learned potential PET-MAD and D3 (201 atoms): 664 s on 16 vCPUs (Intel Xeon).", "r²SCAN+rVV10 potentials and edges of a bulk crystal in our DFT code, 2 runs (5 to 12 atoms): 4 to 11 s each on 16 vCPUs (AMD EPYC).", "HSE06 band edges of a bulk crystal in our DFT code, 2 runs (5 to 12 atoms): 7 to 19 s each on 16 vCPUs (AMD EPYC).", "r²SCAN+rVV10 relaxation of a slab in our DFT code, 3 runs (96 to 201 atoms): 80 to 970 s each on 16 vCPUs (AMD EPYC, Intel Xeon).", "r²SCAN+rVV10 single point of a slab in our DFT code, 3 runs (96 to 201 atoms): 50 to 556 s each on 16 vCPUs (Intel Xeon)."]}